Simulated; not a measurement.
{"property": "how strain changes a point defect's energies", "host": "wurtzite GaN", "formula": "GaN", "defect": "As on a site of N paired with Cd on a site of Ga", "symbol": "As_N–Cd_Ga", "method": "Plane-wave PAW DFT, in a supercell of 300 sites with one k-point at Γ, Gaussian smearing of 0.01 eV and no symmetry, at 0 K and without vibrations, dispersion or spin–orbit coupling. Each charge starts from its own lowest site, structure and spin, which a search of many sites, rebonded shapes and random moves had found in r²SCAN and HSE06, without strain and with an older build. HSE06 relaxed the atoms to 0.005 eV/Å without strain, and to 0.01 at each strain of the series. DD-r²SCAN and r²SCAN each moved the atoms again, without strain. Each method has its own lattice and elastic constants, and its cutoff's middle is 510 eV in HSE06, 570 eV in DD-r²SCAN and 570 eV in r²SCAN. DD-r²SCAN is a dielectric-dependent global hybrid on r²SCAN, whose 18.4% of exact exchange is the inverse of r²SCAN's optical permittivity. G₀W₀ gives only the slope of the host's gap, on r²SCAN's orbitals and lattice and among 6×6×2 k-points, and warned that its gap or screening isn't converged. Each relaxed cell was searched for lower electronic states, with an open shell's net spin held. A strained one starts from the unstrained structure and magnetic order, so another form may come lower under strain. Dipoles come from the stress less the perfect supercell's, averaged over the defect's own symmetry. Charged formation energies have Kumagai and Oba's correction, with r²SCAN's static permittivity and its slope in the strain. Their dipoles take the band edge's own slope, in place of the program's estimated offset.", "known_error": "Against measurements, and as a share of their mean size, HSE06 missed the volumes of 12 dopants in Si, Ge, GaAs and diamond by 20% on average, the pressure shifts of 16 levels in Si, Ge, GaAs and InP by 19%, and the traceless dipoles of 6 defects in Si and diamond by 26%, with every clear sign right. Most of those levels' shifts are largely the band's own. No other host was checked, and so no oxide or nitride.", "definitions": "Strain and stress are positive in tension. The conventional cell's a lies along x and its b in the plane of x and y, and tensors are listed as xx, yy, zz, yz, xz and xy. The elastic dipole is minus the formation energy's slope in the strain, with the atoms' chemical potentials fixed. The relaxation volume is that energy's slope in the pressure, where 1 Å³ is 6.24 meV/GPa. It's the crystal's change of volume at a fixed number of sites. An atom's listed neighbours are only its nearest, and may leave out bonds that are over about a tenth longer. A charged defect's values depend on where its electrons go, and have the Fermi level tied to the valence band's top unless they name the conduction band. Where a strain splits either edge, dipoles and slopes take its mean, while the series takes the highest valence state and the lowest conduction one. Under biaxial strain the crystal is a film on the named plane with a free face, and under uniaxial stress a bar along the named direction with free sides, both by linear elasticity. Slopes are for the printed orientation under each equivalent plane or direction. The series takes at each sign the one that lowers the energy most, as if the defect could turn. Each charge is oriented and turned by itself, so the difference of two charges' printed slopes needn't be a level's. The values hold only for the printed form and its copies under the host's symmetry. Any form on an unlike site or along an unlike bond (basal instead of along c, or the reverse) wasn't strained, though it can lie close in energy and have slopes of the other sign.", "notes": ["At the charge -1: In the search this pair lay above its separated parts at every Fermi level, so it isn't bound, and would last only while they can't move.", "By the search it can also take the charge +3, at which it wasn't strained."], "host_crystal": {"space_group": "P6_3mc", "a_b_c_Å": {"HSE06": [3.185, 3.185, 5.178], "DD-r²SCAN": [3.171, 3.171, 5.157], "r²SCAN": [3.184, 3.184, 5.184]}, "volume_per_atom_Å3": {"HSE06": 11.37, "DD-r²SCAN": 11.23, "r²SCAN": 11.38}, "bulk_modulus_GPa": {"HSE06": 199, "DD-r²SCAN": 209, "r²SCAN": 196}, "elastic_constants_in_HSE06_GPa": {"C11": 368, "C12": 134, "C13": 96, "C33": 402, "C44": 101, "C66": 117}, "band_gap_eV": {"HSE06": 3.22, "DD-r²SCAN": 3.81, "r²SCAN": 2.37}, "gap_under_pressure_meV_per_GPa": {"HSE06": 38.6, "DD-r²SCAN": 37.6, "r²SCAN": 35.7, "G₀W₀": 46.2}, "dipole_to_add_per_unit_charge_for_the_conduction_band_in_HSE06_eV": [5.9, 5.9, 11.2, 0.0, 0.0, 0.0]}, "states": [{"charge": 1, "net_spin_μB": 0, "structure_in_HSE06": {"point_group_within_0.1_Å": "3m", "in_words": "One Cd has 3 N at 2.11 Å, 1 As at 2.48 Å and 3 Ga at 2.87 Å, and lies 0.52 Å from a site of Ga, which in the perfect crystal has 4 neighbours at a mean 1.95 Å. One As has 3 Ga at 2.31 Å and 1 Cd at 2.48 Å, and lies on a site of N, which in the perfect crystal has 4 neighbours at a mean 1.95 Å. The host's other largest moves are Ga by 0.37 Å, Ga by 0.37 Å and Ga by 0.37 Å.", "nearest_atoms_Å": ["Cd 0.00 0.00 -1.24", "As 0.00 0.00 1.24", "N 1.82 -1.05 -1.42", "N 0.00 2.11 -1.42", "N -1.82 -1.05 -1.42", "Ga 1.91 -1.10 1.92", "Ga 0.00 2.21 1.92", "Ga -1.91 -1.10 1.92", "Ga 1.67 -0.97 -3.37", "Ga 0.00 1.93 -3.37", "Ga -1.67 -0.97 -3.37"]}, "Bader_charges_and_volumes_in_HSE06": "Cd +0.92 e and 14.8 Å³; As -0.51 e and 21.6 Å³; the perfect host's Ga +1.69 e and 9.1 Å³; the perfect host's N -1.69 e and 13.7 Å³", "elastic_dipole_eV": {"HSE06": [36.6, 36.6, 14.0, 0.0, 0.0, 0.0], "DD-r²SCAN": [37.7, 37.0, 16.1, 0.2, 0.3, 0.6], "r²SCAN": [35.9, 35.9, 16.0, 0.0, 0.0, 0.0]}, "relaxation_volume_Å3": {"HSE06": 23.4, "DD-r²SCAN": 23.2, "r²SCAN": 23.9}, "relaxation_volume_with_the_Fermi_level_at_the_conduction_band_Å3": {"HSE06": 29.5, "DD-r²SCAN": 29.2, "r²SCAN": 29.6}, "slopes_of_the_formation_energy": {"meV_per_%_of_biaxial_strain": {"(0 0 1)": {"HSE06": -664, "DD-r²SCAN": -669, "r²SCAN": -643}}, "meV_per_%_of_strain_under_uniaxial_stress": {"[1 0 0], [1 1 0], [0 1 0]": {"HSE06": -225, "DD-r²SCAN": -225, "r²SCAN": -217}}}}, {"charge": 0, "net_spin_μB": 1, "structure_in_HSE06": {"point_group_within_0.04_Å": "m", "in_words": "One As has 3 Ga at 2.27 to 2.29 Å and 1 Cd at 2.47 Å, and lies on a site of N, which in the perfect crystal has 4 neighbours at a mean 1.95 Å. One Cd has 3 N at 2.12 to 2.13 Å, 1 As at 2.47 Å and 2 Ga at 2.90 Å, and lies 0.46 Å from a site of Ga, which in the perfect crystal has 4 neighbours at a mean 1.95 Å. The host's other largest moves are Ga by 0.39 Å, Ga by 0.33 Å and Ga by 0.33 Å. The largest moments, in μB, are 0.41 on As and 0.11 on Cd.", "nearest_atoms_Å": ["As -1.00 -0.58 -0.42", "Cd 1.00 0.58 0.42", "N 2.45 -0.69 -0.48", "N 0.62 2.47 -0.48", "N 0.62 0.36 2.51", "Ga -2.79 0.55 0.40", "Ga -0.92 -2.70 0.40", "Ga -0.93 -0.54 -2.71", "Ga 2.24 3.20 0.25", "Ga 3.89 0.34 0.25"]}, "Bader_charges_and_volumes_in_HSE06": "As -0.75 e and 22.0 Å³; Cd +0.90 e and 15.0 Å³", "elastic_dipole_eV": {"HSE06": [25.6, 30.1, 32.5, -1.5, -2.6, -3.9], "DD-r²SCAN": [26.5, 31.2, 33.8, -1.6, -2.8, -4.0], "r²SCAN": [25.2, 29.7, 32.3, -1.5, -2.6, -3.9]}, "relaxation_volume_Å3": {"HSE06": 23.7, "DD-r²SCAN": 23.4, "r²SCAN": 23.7}, "slopes_of_the_formation_energy": {"meV_per_%_of_biaxial_strain": {"(0 0 1)": {"HSE06": -400, "DD-r²SCAN": -413, "r²SCAN": -398}}, "meV_per_%_of_strain_under_uniaxial_stress": {"[1 0 0], [1 1 0]": {"HSE06": -106, "DD-r²SCAN": -108, "r²SCAN": -105}, "[0 1 0]": {"HSE06": -195, "DD-r²SCAN": -201, "r²SCAN": -194}}}}, {"charge": -1, "net_spin_μB": 0, "structure_in_HSE06": {"point_group_within_0.1_Å": "3m", "in_words": "One Cd has 3 N at 2.17 Å and 1 As at 2.40 Å, and lies 0.44 Å from a site of Ga, which in the perfect crystal has 4 neighbours at a mean 1.95 Å. One As has 3 Ga at 2.24 Å and 1 Cd at 2.40 Å, and lies on a site of N, which in the perfect crystal has 4 neighbours at a mean 1.95 Å. The host's other largest moves are N by 0.34 Å, N by 0.34 Å and N by 0.34 Å.", "nearest_atoms_Å": ["Cd 0.00 0.00 -1.20", "As 0.00 0.00 1.20", "N 1.85 1.07 -1.55", "N -1.85 1.07 -1.55", "N 0.00 -2.14 -1.55", "Ga -1.83 1.06 1.92", "Ga 0.00 -2.12 1.92", "Ga 1.83 1.06 1.92"]}, "Bader_charges_and_volumes_in_HSE06": "Cd +0.88 e and 14.9 Å³; As -1.01 e and 22.1 Å³", "elastic_dipole_eV": {"HSE06": [31.9, 31.9, 30.1, 0.0, 0.0, 0.0], "DD-r²SCAN": [33.1, 33.1, 31.0, 0.0, 0.0, 0.0], "r²SCAN": [31.3, 31.3, 29.5, 0.0, 0.0, 0.0]}, "relaxation_volume_Å3": {"HSE06": 25.2, "DD-r²SCAN": 24.9, "r²SCAN": 25.1}, "relaxation_volume_with_the_Fermi_level_at_the_conduction_band_Å3": {"HSE06": 19.0, "DD-r²SCAN": 18.8, "r²SCAN": 19.4}, "slopes_of_the_formation_energy": {"meV_per_%_of_biaxial_strain": {"(0 0 1)": {"HSE06": -494, "DD-r²SCAN": -511, "r²SCAN": -488}}, "meV_per_%_of_strain_under_uniaxial_stress": {"[1 0 0], [1 1 0], [0 1 0]": {"HSE06": -168, "DD-r²SCAN": -172, "r²SCAN": -165}}}}], "levels": [{"transition": "(+1/0)", "notes": ["These charges' lowest forms are different centres, on unlike sites, along unlike axes or with their parts exchanged. So this level and its shifts hold only if the defect can move from one to the other."], "above_the_valence_band_eV": {"HSE06": 0.45, "DD-r²SCAN": 0.6, "r²SCAN": 0.11}, "growth_of_its_distance_from_the_valence_band_meV_per_GPa": {"HSE06": 2, "DD-r²SCAN": 1, "r²SCAN": -1}, "growth_of_its_distance_from_the_conduction_band_meV_per_GPa": {"HSE06": 37, "DD-r²SCAN": 36, "r²SCAN": 37}}, {"transition": "(0/-1)", "notes": ["These charges' lowest forms are different centres, on unlike sites, along unlike axes or with their parts exchanged. So this level and its shifts hold only if the defect can move from one to the other."], "above_the_valence_band_eV": {"HSE06": 1.59, "DD-r²SCAN": 1.82, "r²SCAN": 1.17}, "growth_of_its_distance_from_the_valence_band_meV_per_GPa": {"HSE06": 10, "DD-r²SCAN": 9, "r²SCAN": 8}, "growth_of_its_distance_from_the_conduction_band_meV_per_GPa": {"HSE06": 29, "DD-r²SCAN": 28, "r²SCAN": 27}}], "agreement_of_the_methods": "Each of the defect's volumes and slopes has 3 methods. Of the 15 that aren't close to zero, they agree on every sign, and their range is a median 4% of the largest size. They agree on the order of the charges' volumes.", "series_in_HSE06": {"hydrostatic_pressure": {"volume_change_%": [-1.5, 0.0, 1.5], "pressure_GPa": [3.09, 0.0, -2.88], "band_gap_eV": [3.341, 3.225, 3.11], "charge_+1": {"change_in_formation_energy_meV": [440, 0, -429], "the_same_at_the_conduction_band_meV": [556, 0, -544], "mean_distance_from_Cd_to_its_3_nearest_N_Å": [2.105, 2.114, 2.124], "mean_distance_from_As_to_its_3_nearest_Ga_Å": [2.298, 2.308, 2.317]}, "charge_0": {"change_in_formation_energy_meV": [447, 0, -435], "mean_distance_from_As_to_its_3_nearest_Ga_Å": [2.268, 2.277, 2.286], "mean_distance_from_Cd_to_its_3_nearest_N_Å": [2.117, 2.127, 2.136]}, "charge_-1": {"change_in_formation_energy_meV": [475, 0, -464], "mean_distance_from_Cd_to_its_3_nearest_N_Å": [2.16, 2.17, 2.18], "mean_distance_from_As_to_its_3_nearest_Ga_Å": [2.231, 2.239, 2.248]}, "(+1/0)_between_different_centres_above_the_valence_band_eV": [0.458, 0.451, 0.445], "(0/-1)_between_different_centres_above_the_valence_band_eV": [1.617, 1.588, 1.56]}, "biaxial_strain_on_(0 0 1)": {"strain_%": [-2.0, -1.0, 0.0, 1.0, 2.0], "stress_GPa": [-9.77, -4.71, 0.0, 4.37, 8.4], "volume_change_per_unit_strain": 1.52, "band_gap_eV": [3.321, 3.282, 3.225, 3.094, 2.944], "rise_of_the_valence_top_beyond_its_mean_slope_meV": [15, 4, 0, 62, 137], "charge_+1": {"change_in_formation_energy_meV": [1331, 664, 0, -592, -1151], "the_same_at_the_conduction_band_meV": [1427, 721, 0, -723, -1432], "mean_distance_from_Cd_to_its_3_nearest_N_Å": [2.092, 2.103, 2.114, 2.131, 2.148], "mean_distance_from_As_to_its_3_nearest_Ga_Å": [2.29, 2.299, 2.308, 2.321, 2.335]}, "charge_0": {"change_in_formation_energy_meV": [785, 397, 0, -403, -810], "mean_distance_from_As_to_its_3_nearest_Ga_Å": [2.26, 2.268, 2.277, 2.287, 2.297], "mean_distance_from_Cd_to_its_3_nearest_N_Å": [2.11, 2.118, 2.127, 2.136, 2.146]}, "charge_-1": {"change_in_formation_energy_meV": [985, 494, 0, -553, -1112], "mean_distance_from_Cd_to_its_3_nearest_N_Å": [2.138, 2.154, 2.17, 2.188, 2.206], "mean_distance_from_As_to_its_3_nearest_Ga_Å": [2.218, 2.228, 2.239, 2.251, 2.264]}, "(+1/0)_between_different_centres_above_the_valence_band_eV": [-0.095, 0.184, 0.451, 0.641, 0.793], "notes": ["At -2%, (+1/0) lies in the valence band, so the charge +1 isn't stable in the gap there, though the supercell holds it."], "(0/-1)_between_different_centres_above_the_valence_band_eV": [1.788, 1.685, 1.588, 1.438, 1.286]}, "uniaxial_stress_along_[1 0 0]_unless_another_is_named": {"strain_%": [-1.0, 0.0, 1.0], "stress_GPa": [-3.15, 0.0, 3.02], "volume_change_per_unit_strain": 0.52, "band_gap_eV": [3.206, 3.225, 3.166], "rise_of_the_valence_top_beyond_its_mean_slope_meV": [39, 0, 36], "charge_+1": {"change_in_formation_energy_meV": [263, 0, -191], "the_same_at_the_conduction_band_meV": [244, 0, -250], "mean_distance_from_Cd_to_its_3_nearest_N_Å": [2.109, 2.114, 2.12], "mean_distance_from_As_to_its_3_nearest_Ga_Å": [2.303, 2.308, 2.312]}, "charge_0": {"direction": ["[1 0 0]", null, "[0 1 0]"], "change_in_formation_energy_meV": [99, 0, -197], "mean_distance_from_As_to_its_3_nearest_Ga_Å": [2.275, 2.277, 2.281], "mean_distance_from_Cd_to_its_3_nearest_N_Å": [2.125, 2.127, 2.132]}, "charge_-1": {"change_in_formation_energy_meV": [127, 0, -205], "mean_distance_from_Cd_to_its_3_nearest_N_Å": [2.165, 2.17, 2.176], "mean_distance_from_As_to_its_3_nearest_Ga_Å": [2.236, 2.239, 2.243]}, "(+1/0)_between_different_centres_above_the_valence_band_eV": [0.288, 0.451, 0.446], "(0/-1)_between_different_centres_above_the_valence_band_eV": [1.616, 1.588, 1.58]}}, "run_times": ["HSE06 relaxation and search for lower states of the perfect supercell, in the DFT code (300 atoms): 44 s on one H100.", "HSE06 relaxation and search for lower states, in the DFT code, 3 runs (300 atoms): 48 to 152 s each on one H100.", "HSE06 relaxations and searches for lower states under strain of the perfect supercell, in the DFT code, 4 runs (300 atoms): 83 to 145 s each on one H200.", "HSE06 relaxations and searches for lower states under strain, in the DFT code, 3 runs (300 atoms): 340 to 1,161 s each on one H100.", "DD-r²SCAN relaxation and search for lower states of the perfect supercell, in the DFT code (300 atoms): 58 s on one H200.", "DD-r²SCAN relaxation and search for lower states, in the DFT code, 3 runs (300 atoms): 68 to 185 s each on one H100.", "r²SCAN relaxation and search for lower states of the perfect supercell, in the DFT code (300 atoms): 103 s on 32 vCPUs (AMD EPYC).", "r²SCAN relaxation and search for lower states, in the DFT code, 3 runs (300 atoms): 165 to 933 s each on 32 vCPUs (AMD EPYC 9755)."]}